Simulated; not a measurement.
{"material": "Pca2₁ HfO₂(100) on Pnma CaMnO₃(010)", "family": "junctions of semiconductors and insulators", "design": {"substrate": "CaMnO3", "film": "HfO2 Pca2_1", "fit": 1}, "method": "One abrupt interface between two stoichiometric slabs in vacuum, at 0 K, with the film strained to the substrate. Indices are on the axes of each space group's standard setting. Each crystal was relaxed beforehand in r²SCAN+rVV10 in VASP. The learned potential PET-MAD ranked its faces and endings, and with D3 chose the arrangement, and but for magnetic metals and some other magnets set the film's thinning and inner displacements and each slab's far face, which DFT holds as they are. r²SCAN+rVV10 in our DFT code (PAW, 480 eV, dipole correction) relaxed up to 6 Å on each side of the interface, and the same atoms of each slab alone, for up to three pairs of endings. The values are those of the pair with the highest work of separation less the cost of its two cuts, which is the potential's less what the bare slabs gain in DFT. Band edges are those of the unstrained bulk crystals in HSE06, plus any spin–orbit shift from r²SCAN in VASP, lined up by the atoms' potentials in each slab's middle, and followed to the interface along any field there.", "check_against_measurements": {"summary": "The valence offsets were compared with published measurements on 103 pairs, whatever face was measured, and the conduction offsets on 40, many of them derived from measured gaps. They were 0.91 and 0.93 eV off (root mean square). Half of the valence offsets were within 0.38 eV, but 19 missed by over 1 eV, and the worst by 3.9 eV. Sorted afterwards, those with a face that is said to be made neutral by a partly filled plane, or with a warning of a field, did no better than predicting no change, and those with a gap of over 6 eV were about 1.2 eV off. The work and the dipole are unchecked. About a fifth of the library was added after this comparison: most of its magnets, ordered alloys and semimetals, every crystal of over 24 atoms, and those with Pr, Nd or a noble gas.", "properties": {"valence offset": {"bar": "missed, with a mean error in a change of 0.92 eV, against a bar of 0.35 and 1.76 for predicting no change", "least_change_taken_as_resolved": "0.95 eV"}, "conduction offset": {"bar": "missed, with a mean error in a change of 0.70 eV, against a bar of 0.35 and 1.42 for predicting no change", "least_change_taken_as_resolved": "0.95 eV"}}}, "warnings": ["Real CaMnO₃ has another antiferromagnetic order than this one.", "HSE06 can miss a magnet's gap by over 1 eV. It makes those of iron(III)'s and chromium(III)'s oxides too wide, and those of manganese(II)'s compounds too narrow.", "Nothing tests how far the two crystals would react in time, or whether this interface could be grown. Other faces, endings or oxygen contents can give very different values."], "caution": "Some of these results are doubtful; see the notes after them.", "substrate": {"formula": "CaMnO3", "space_group": "Pnma", "lattice_lengths_A": [5.281, 7.41, 5.243], "face": "(010)", "cells_in_the_ending": 1, "outer_planes_before_relaxing": "Mn₂O₂, O₂ at 0.5 Å, Ca₂O₂ at 2.1 Å", "on_the_relaxed_bare_face": "each element's outermost atom lies at a depth of 0.0 Å for O, 0.3 Å for Mn and 2.0 Å for Ca", "space_group_note": "The group is that without the spins. The cell was relaxed in a magnetic order of lower symmetry.", "hse06_gap_eV": 1.91, "r2scan_rvv10_gap_without_spin_orbit_coupling_eV": 1.12, "spin_orbit_coupling_included": false, "bare_ionisation_energy_eV": 8.33, "bare_electron_affinity_eV": 6.42}, "film": {"formula": "HfO2", "space_group": "Pca2_1", "lattice_lengths_A": [5.223, 5.015, 5.037], "face": "(100)", "cells_in_the_ending": 1, "outer_planes_before_relaxing": "O, O at 0.5 Å, Hf at 1.1 Å, Hf at 1.4 Å (the cut goes through a plane of O₂, and leaves it partly filled, with O)", "on_the_relaxed_bare_face": "each element's outermost atom lies at a depth of 0.0 Å for O and 0.8 Å for Hf", "note": "The lattice lengths are the unstrained crystal's, and the bare levels the strained film's.", "hse06_gap_eV": 6.04, "r2scan_rvv10_gap_without_spin_orbit_coupling_eV": 4.95, "spin_orbit_coupling_included": true, "bare_ionisation_energy_eV": 8.75, "bare_electron_affinity_eV": 2.71}, "fit": "1 cell of HfO₂(100) on 1 of CaMnO₃(010), with [010] along [001], in 27.7 Å² and 102 atoms; the film is strained by +4.8% and +4.6% in the plane and −2.9% along its normal", "values": {"valence_offset_eV": -1.46, "conduction_offset_eV": 2.67, "work_of_separation_J_per_m2": 2.7, "shortest_distance_across_A": 1.87, "interface_dipole_eV": -1.04, "alignment": "straddling (type I), with the lower conduction edge in CaMnO₃ and the higher valence edge in CaMnO₃"}, "standard_errors": {}, "definitions": {"valence_offset_eV": "The film's valence edge less the substrate's.", "conduction_offset_eV": "The film's conduction edge less the substrate's.", "work_of_separation_J_per_m2": "The energy to part the interface into two relaxed slabs, with the film still strained.", "shortest_distance_across_A": "The shortest distance between an atom of the substrate and one of the film.", "interface_dipole_eV": "How far joining raises the film's levels against the substrate's, from where a common vacuum level puts them."}, "search": ["the learned potential PET-MAD, with D3's dispersion, relaxed 32 placings of 2 pairs of endings, and has a work of separation of 2.54 J/m² for this one", "CaMnO₃ ends, before relaxing and in one cell of its face, in Mn₂O₂, O₂ at 0.5 Å, Ca₂O₂ at 2.1 Å", "HfO₂ ends, before relaxing and in one cell of its face, in O, O at 0.5 Å, Hf at 1.1 Å, Hf at 1.4 Å (the cut goes through a plane of O₂, and leaves it partly filled, with O)", "the potential has no spin, and was given Ge in place of Mn"], "other_endings": ["in the same DFT with CaMnO₃ ending in Ca₂O₂, Mn₂O₂ at 1.7 Å, O₂ at 2.1 Å, which ranks 1.49 J/m² behind: valence offset −0.71 eV, conduction offset +3.42 eV, dipole +3.09 eV and work of separation 1.77 J/m², with a bare ionisation energy of 4.95 eV for CaMnO₃ and Hf–O nearest across (its joined cell's furthest atom, of O, moved 1.49 Å; less sure, for a field in a slab, next to no gap in the joined cell, states deep in a bare slab's gap, a rearranged joined cell and a rearranged bare slab)"], "bonding": "shortest distance across 1.87 Å (O–Mn, the film's atom first); contacts within 1.17 times their covalent radii and 0.7 Å of both atoms' shortest: O–Mn 7.2 per nm² at 1.87–1.95 Å, Hf–O 3.6 per nm² at 2.04 Å", "magnetism": ["bulk CaMnO₃ is antiferromagnetic, with 2.7 µB on Mn, which came lowest from 4 collinear starts in VASP's r²SCAN before it was relaxed, by 2 meV for each magnetic atom; longer and non-collinear orders weren't tried, and the real crystal's may differ", "in our DFT code's spheres, which differ from VASP's, its magnetic atoms nearest the interface have 2.4 µB on Mn, against 2.4 µB on Mn at the bare face; inside the slab they have 2.4 µB on Mn", "CaMnO₃'s cells are counted as magnetic ones, and its slab's moments needn't cancel", "with spins started as in the bulk, the joined cell has 0.0 µB, and its parts 0.0"], "moments_of_the_structures_atoms_bohr_magnetons": [-0.0, -0.0, -0.04, -0.04, -0.05, -0.05, -2.43, -2.43, -0.03, -0.03, 0.0, 0.0, -0.0, -0.0, 0.04, 0.04, 2.44, 2.44, 0.04, 0.04, -0.0, -0.0, 0.0, 0.0, -0.05, -0.05, -2.44, -2.44, -0.05, -0.05, 0.0, 0.0, -0.0, -0.0, 0.05, 0.05, 2.44, 2.44, 0.05, 0.05, -0.0, -0.0, 0.0, -0.0, -0.05, -0.05, -2.43, -2.43, -0.04, -0.05, 0.0, 0.0, 0.01, 0.02, 0.07, 0.09, 2.44, 2.42, 0.04, -0.01, 0.0, 0.0, -0.0, -0.0, 0.0, 0.0, 0.0, 0.0, -0.0, -0.0, 0.0, 0.0, 0.0, 0.0, -0.0, -0.0, 0.0, 0.0, 0.0, 0.0, -0.0, -0.0, -0.0, -0.0, 0.0, 0.0, -0.0, -0.0, -0.0, -0.0, -0.0, 0.0, 0.0, 0.0, -0.0, -0.0, 0.0, 0.0, 0.0, 0.0, -0.0, -0.0], "structure": {"cell_A": [[5.243, 0.0, 0.0], [0.0, 5.281, 0.0], [0.0, 0.0, 53.76]], "symbols": "Ca Ca O O O O Mn Mn O O Ca Ca O O O O Mn Mn O O Ca Ca O O O O Mn Mn O O Ca Ca O O O O Mn Mn O O Ca Ca O O O O Mn Mn O O Ca Ca O O O O Mn Mn O O O O Hf Hf O O O O Hf Hf O O O O Hf Hf O O O O Hf Hf O O O O Hf Hf O O O O Hf Hf O O O O Hf Hf O O", "substrate_atoms": 60, "positions_from_the_learned_potential_A": [[2.57, 5.1, 7.27], [0.06, 2.46, 7.28], [2.39, 2.7, 7.12], [0.23, 0.06, 7.11], [3.72, 1.11, 8.77], [4.14, 3.76, 8.77], [2.63, 2.64, 8.96], [5.24, 5.28, 8.96], [1.52, 4.17, 9.22], [1.1, 1.53, 9.23], [2.59, 0.19, 10.86], [0.03, 2.83, 10.86], [2.96, 2.58, 10.85], [4.91, 5.22, 10.85], [1.1, 1.53, 12.45], [1.52, 4.17, 12.45], [0.0, 0.0, 12.71], [2.62, 2.64, 12.71], [4.14, 3.75, 12.97], [3.72, 1.11, 12.97], [2.66, 5.07, 14.56], [5.2, 2.43, 14.56], [2.27, 2.69, 14.56], [0.35, 0.05, 14.56], [3.72, 1.11, 16.16], [4.14, 3.75, 16.16], [2.62, 2.64, 16.42], [0.0, 0.0, 16.42], [1.52, 4.17, 16.68], [1.1, 1.53, 16.68], [2.58, 0.21, 18.27], [0.04, 2.85, 18.27], [2.97, 2.59, 18.27], [4.89, 5.23, 18.27], [1.1, 1.53, 19.86], [1.52, 4.17, 19.86], [0.0, 0.0, 20.12], [2.62, 2.64, 20.12], [4.14, 3.75, 20.38], [3.72, 1.11, 20.38], [2.66, 5.07, 21.97], [5.2, 2.43, 21.97], [2.27, 2.69, 21.97], [0.35, 0.05, 21.97], [3.75, 1.12, 23.55], [4.12, 3.77, 23.57], [2.62, 2.61, 23.85], [5.24, 5.26, 23.84], [1.49, 4.13, 24.11], [1.12, 1.49, 24.07], [2.57, 0.14, 25.73], [0.04, 2.78, 25.73], [2.99, 2.52, 25.69], [4.87, 5.25, 25.69], [1.18, 1.43, 27.21], [1.47, 4.09, 27.28], [0.03, 5.24, 27.51], [2.61, 2.68, 27.55], [4.15, 3.72, 27.73], [3.74, 1.13, 27.98], [3.89, 2.35, 46.65], [1.31, 5.04, 46.49], [5.16, 3.61, 45.81], [2.58, 1.05, 45.69], [1.41, 2.56, 44.96], [4.09, 5.12, 44.96], [4.34, 2.8, 44.0], [1.98, 0.47, 43.74], [3.42, 4.39, 43.09], [0.71, 1.89, 42.96], [1.74, 3.53, 42.32], [4.53, 0.48, 42.0], [4.55, 3.16, 41.58], [1.73, 1.02, 41.18], [0.69, 4.45, 40.65], [3.47, 1.81, 40.33], [2.42, 3.65, 39.79], [4.88, 0.5, 39.3], [4.88, 3.14, 39.14], [2.43, 1.02, 38.65], [3.47, 4.45, 38.11], [0.69, 1.81, 37.79], [1.73, 3.66, 37.26], [4.51, 0.5, 36.76], [4.51, 3.14, 36.61], [1.73, 1.02, 36.11], [0.69, 4.45, 35.58], [3.47, 1.81, 35.26], [2.42, 3.65, 34.72], [4.83, 0.5, 34.29], [4.85, 3.09, 33.91], [2.41, 0.88, 33.58], [3.44, 4.51, 32.96], [0.68, 1.69, 32.81], [2.07, 3.16, 32.19], [5.11, 0.07, 31.84], [5.0, 2.61, 31.08], [2.66, 0.05, 31.02], [1.22, 3.97, 30.46], [3.92, 1.23, 30.03], [2.39, 2.65, 29.48], [0.24, 0.07, 29.35]], "relaxed_positions_A": [[2.57, 5.1, 7.27], [0.06, 2.46, 7.28], [2.39, 2.7, 7.12], [0.23, 0.06, 7.11], [3.72, 1.11, 8.77], [4.14, 3.76, 8.77], [2.63, 2.64, 8.96], [5.24, 5.28, 8.96], [1.52, 4.17, 9.22], [1.1, 1.53, 9.23], [2.59, 0.19, 10.86], [0.03, 2.83, 10.86], [2.96, 2.58, 10.85], [4.91, 5.22, 10.85], [1.1, 1.53, 12.45], [1.52, 4.17, 12.45], [0.0, 0.0, 12.71], [2.62, 2.64, 12.71], [4.14, 3.75, 12.97], [3.72, 1.11, 12.97], [2.66, 5.07, 14.56], [5.2, 2.43, 14.56], [2.27, 2.69, 14.56], [0.35, 0.05, 14.56], [3.72, 1.11, 16.16], [4.14, 3.75, 16.16], [2.62, 2.64, 16.42], [0.0, 0.0, 16.42], [1.52, 4.17, 16.68], [1.1, 1.53, 16.68], [2.58, 0.21, 18.27], [0.04, 2.85, 18.27], [2.97, 2.59, 18.27], [4.89, 5.23, 18.27], [1.1, 1.53, 19.86], [1.52, 4.17, 19.86], [0.0, 0.0, 20.12], [2.62, 2.64, 20.12], [4.14, 3.75, 20.38], [3.72, 1.11, 20.38], [2.66, 5.07, 21.97], [5.2, 2.43, 21.97], [2.27, 2.69, 21.97], [0.35, 0.05, 21.97], [3.72, 1.11, 23.56], [4.14, 3.75, 23.55], [2.62, 2.63, 23.82], [5.24, 5.27, 23.82], [1.52, 4.15, 24.1], [1.1, 1.52, 24.08], [2.57, 0.19, 25.69], [0.05, 2.82, 25.7], [3.0, 2.57, 25.68], [4.87, 5.22, 25.67], [1.16, 1.47, 27.17], [1.53, 4.14, 27.29], [0.01, 5.25, 27.48], [2.62, 2.68, 27.5], [4.23, 3.66, 27.75], [3.71, 1.06, 27.91], [3.86, 2.35, 46.57], [1.29, 5.05, 46.42], [5.14, 3.62, 45.74], [2.55, 1.06, 45.62], [1.38, 2.57, 44.89], [4.07, 5.13, 44.89], [4.32, 2.8, 43.93], [1.95, 0.48, 43.67], [3.4, 4.4, 43.02], [0.68, 1.9, 42.89], [1.71, 3.53, 42.25], [4.5, 0.49, 41.93], [4.52, 3.16, 41.51], [1.7, 1.02, 41.11], [0.66, 4.46, 40.58], [3.44, 1.82, 40.25], [2.4, 3.66, 39.72], [4.86, 0.5, 39.22], [4.85, 3.14, 39.07], [2.4, 1.02, 38.58], [3.44, 4.46, 38.04], [0.66, 1.81, 37.72], [1.7, 3.66, 37.19], [4.49, 0.5, 36.69], [4.49, 3.14, 36.54], [1.7, 1.02, 36.04], [0.66, 4.46, 35.51], [3.44, 1.82, 35.19], [2.4, 3.66, 34.65], [4.82, 0.51, 34.24], [4.83, 3.1, 33.86], [2.41, 0.89, 33.51], [3.44, 4.52, 32.87], [0.68, 1.71, 32.74], [2.05, 3.17, 32.12], [5.12, 0.06, 31.81], [5.0, 2.62, 31.02], [2.67, 0.04, 30.95], [1.22, 3.97, 30.37], [3.91, 1.25, 29.94], [2.4, 2.65, 29.44], [0.26, 0.12, 29.33]], "largest_force_eV_per_A": 0.04}, "notes_on_the_results": {"warnings": ["Alone, the slab of CaMnO₃ has states deep in its gap, as a face that isn't fully reconstructed does. Its bare levels, the dipole and the work may therefore be far from a real surface's, and so may the line-up where the crystals hardly bond.", "In the slab of HfO₂, the elements' potentials have shifted from the bulk's by amounts that differ by 0.59 eV, and their mean places its edges.", "HfO₂'s bare levels, and so the dipole, are those of its partly filled plane, and may be far from a real surface's. So may the line-up, where the crystals hardly bond.", "The joined cell has rearranged, moving an atom of O in HfO₂ by 1.4 Å, and another search could end elsewhere.", "Alone, the slab of HfO₂ has rearranged, moving an atom of O by 1.5 Å, much as in the joined cell. Its bare levels are that slab's, and the work is measured against it."]}, "run_times": ["structure search with the learned potential PET-MAD and D3 (102 atoms): 231 s on 16 vCPUs (AMD EPYC).", "r²SCAN+rVV10 potentials and edges of a bulk crystal in our DFT code, 2 runs (12 to 20 atoms): 10 to 11 s each on 16 vCPUs (AMD EPYC, Intel Xeon).", "HSE06 band edges of a bulk crystal in our DFT code, 2 runs (12 to 20 atoms): 11 to 27 s each on 16 vCPUs (AMD EPYC).", "r²SCAN+rVV10 relaxation of a slab in our DFT code, 5 runs (42 to 102 atoms): 55 to 2,073 s each on 16 vCPUs (Intel Xeon).", "r²SCAN+rVV10 single point of a slab in our DFT code, 5 runs (42 to 102 atoms): 40 to 271 s each on 16 vCPUs (AMD EPYC, Intel Xeon)."]}